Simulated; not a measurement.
{"formula": "Ca2GeP2", "space_group": "P2_1/c", "property": "effective masses", "method": {"name": "r²SCAN without spin–orbit coupling or phonons, as the bare bands' conductivity masses, averaged over each edge's carriers at 300 K", "program": "The DFT code and BoltzTraP2 26.3.1", "known_error": "In our tests against HSE06 with spin–orbit coupling, r²SCAN's mean masses were 8% off for the electrons of 12 semiconductors and 13% off for the holes of nine, which were mostly too light."}, "notes": ["A carrier's mass is the harmonic mean over directions.", "The distance to the next band is the least at one k-point, among the states within 0.1 eV of the edge.", "Spin–orbit coupling splits a degenerate valence top, and can make the holes' density-of-states mass lighter.", "Coordinates of k are in the reciprocal axes of the conventional cell."], "structure": {"cell": {"a": 7.909, "b": 8.631, "c": 6.909, "beta": 105.41}, "sites": [["Ca", "4e", 0.0033, 0.1327, 0.2544], ["Ca", "4e", 0.4636, 0.6641, 0.0975], ["Ge", "4e", 0.3517, 0.0461, 0.9842], ["P", "4e", 0.2237, 0.6113, 0.6703], ["P", "4e", 0.2432, 0.1148, 0.6565]], "relaxed_in": "r²SCAN", "starting_structure": "a guess, made by putting other elements into another crystal's structure, and relaxing or resizing it with learned potentials"}, "values": {"electron_mass_mₑ": 0.56, "electron_masses_by_direction_mₑ": {"at 6° from c": 0.31, "along b": 0.54, "at 6° from the normal to the bc plane": 3.3}, "electron_density_of_states_mass_mₑ": 1.3, "effective_density_of_conduction_states_at_300_K_per_cm3": 3.5e+19, "conduction_bottom_at": "near k = (0.19, 0, 0.4)", "distance_to_the_next_conduction_band_eV": 0.18, "hole_mass_mₑ": 1.5, "hole_masses_by_direction_mₑ": {"at 8° from the normal to the ab plane": 0.88, "along b": 2.2, "at 8° from a": 2.3}, "hole_density_of_states_mass_mₑ": 2.6, "effective_density_of_valence_states_at_300_K_per_cm3": 1e+20, "valence_top_at": "zone-boundary point k = (0, 0.5, 0)", "distance_to_the_next_valence_band_eV": 0.0}, "ground_state": {"method": "r²SCAN", "program": "dft", "energy_above_hull_meV_per_atom": 60, "magnetic_order": "none"}, "notes_on_the_results": {"notes": ["Two bands meet at the valence top, to within 5 meV.", "The remaining notes are on the crystal's structure and ground state.", "At its size, the gap in r²SCAN is typically 20 to 40% too narrow, by our tests, and can be under half the real one."]}, "run_times": {"this_property": ["r²SCAN single point with band energies, 7 runs (20 atoms, 60 k-points): from 9 s (bands at 2 k-points) to 35 s (bands at 320 k-points) on 16 vCPUs (AMD EPYC), summing to 3.1 min.", "BoltzTraP2, band interpolation and Boltzmann transport (20 atoms, 4 bands, 777 irreducible k-points): 28 s on 4 vCPUs (AMD EPYC).", "Together these used 51 vCPU-minutes."]}}